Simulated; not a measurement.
{"material": "I4mm Pb₂ZrTiO₆(100) [perovskite (110)] on Cmcm Sr₂Ta₂O₇(010)", "family": "junctions of semiconductors and insulators", "design": {"substrate": "Sr2Ta2O7", "film": "Pb2ZrTiO6", "fit": 1}, "method": "One abrupt interface between two stoichiometric slabs in vacuum, at 0 K, with the film strained to the substrate. Indices are on the axes of each space group's standard setting. Each crystal was relaxed beforehand in r²SCAN+rVV10 in VASP. The learned potential PET-MAD ranked its faces and endings, and with D3 chose the arrangement, and but for magnetic metals and some other magnets set the film's thinning and inner displacements and each slab's far face, which DFT holds as they are. r²SCAN+rVV10 in our DFT code (PAW, 480 eV, dipole correction) relaxed up to 6 Å on each side of the interface, and the same atoms of each slab alone, for up to three pairs of endings. The values are those of the pair with the highest work of separation less the cost of its two cuts, which is the potential's less what the bare slabs gain in DFT. That pair's bare film is then compared, by its shape, with a table, made once beforehand, of the substrates that this library's calculations relaxed for the same cut of its face. Here the most like of them lies clearly above the lowest in a cell that tiles this one, of those with no more paired anions. So the film is also started from that lowest slab, strained to fit, and relaxed and run in the same way as the search's. It ends 0.36 J/m² lower, so the work of separation, the film's bare levels and the dipole are that film's. The field that carries the film's band edges to the interface in the joined cell is still fitted with the search's own film. Band edges are those of the unstrained bulk crystals in HSE06, plus any spin–orbit shift, lined up by the atoms' potentials in each slab's middle, and followed to the interface along any field there. The spin–orbit shifts of Pb₂ZrTiO₆ are HSE06's own, on that build. They're how far the whole zone's edges move, against the mean potential, when the coupling is turned on. The spin–orbit shifts of Sr₂Ta₂O₇ are from r²SCAN in VASP.", "check_against_measurements": {"summary": "The valence offsets were compared with published measurements on 103 pairs, whatever face was measured, and the conduction offsets on 40, many of them derived from measured gaps. They were 0.91 and 0.93 eV off (root mean square). Half of the valence offsets were within 0.38 eV, but 19 missed by over 1 eV, and the worst by 3.9 eV. Sorted afterwards, those with a face that is said to be made neutral by a partly filled plane, or with a warning of a field, did no better than predicting no change, and those with a gap of over 6 eV were about 1.2 eV off. The work and the dipole are unchecked. About a fifth of the library was added after this comparison: most of its magnets, ordered alloys and semimetals, every crystal of over 24 atoms, and those with Pr, Nd or a noble gas.", "properties": {"valence offset": {"bar": "missed, with a mean error in a change of 0.92 eV, against a bar of 0.35 and 1.76 for predicting no change", "least_change_taken_as_resolved": "0.95 eV"}, "conduction offset": {"bar": "missed, with a mean error in a change of 0.70 eV, against a bar of 0.35 and 1.42 for predicting no change", "least_change_taken_as_resolved": "0.95 eV"}}}, "known_limit": "Our DFT code often warns that a k-mesh, which is shifted off Γ, lacks the crystal's symmetry. For 107 bulk crystals with that warning, the HSE06 gaps were within 0.1 eV of VASP's. Its effect on the slabs is untested.", "warnings": ["Pb₂ZrTiO₆ is a small ordered cell, which stands for a crystal whose mixed atoms are usually disordered. Its gap and band edges may differ from a random one's by a few tenths of an eV.", "Nothing tests how far the two crystals would react in time, or whether this interface could be grown. Other faces, endings or oxygen contents can give very different values."], "caution": "Some of these results are doubtful; see the notes after them.", "substrate": {"formula": "Sr2Ta2O7", "space_group": "Cmcm", "lattice_lengths_A": [3.955, 27.185, 5.689], "face": "(010)", "cells_in_the_ending": 1, "outer_planes_before_relaxing": "SrO₂, TaO at 1.6 Å", "on_the_relaxed_bare_face": "each element's outermost atom lies at a depth of 0.0 Å for O, 0.5 Å for Sr and 1.2 Å for Ta", "hse06_gap_eV": 4.36, "r2scan_rvv10_gap_without_spin_orbit_coupling_eV": 3.43, "spin_orbit_coupling_included": true, "bare_ionisation_energy_eV": 7.56, "bare_electron_affinity_eV": 3.2}, "film": {"formula": "Pb2ZrTiO6", "space_group": "I4mm", "lattice_lengths_A": [5.683, 5.683, 8.287], "face": "(100)", "cells_in_the_ending": 1, "outer_planes_before_relaxing": "O₂, Pb₂ZrTiO₂ at 1.5 Å, O₄ at 2.9 Å (the cut goes through a plane of O₄, and leaves it partly filled, with O₂)", "on_the_relaxed_bare_face": "each element's outermost atom lies at a depth of 0.0 Å for Pb, 0.2 Å for O, 1.7 Å for Zr and 2.2 Å for Ti", "note": "The lattice lengths are the unstrained crystal's, and the bare levels the strained film's.", "hse06_gap_eV": 3.11, "r2scan_rvv10_gap_without_spin_orbit_coupling_eV": 2.58, "spin_orbit_coupling_included": true, "bare_ionisation_energy_eV": 5.45, "bare_electron_affinity_eV": 2.34}, "fit": "1 cell of Pb₂ZrTiO₆(100) on 2 of Sr₂Ta₂O₇(010), with [010] along [001], in 45.0 Å² and 158 atoms; the film is strained by +0.1% and −4.5% in the plane and +2.5% along its normal", "values": {"valence_offset_eV": 1.76, "conduction_offset_eV": 0.51, "work_of_separation_J_per_m2": 0.59, "shortest_distance_across_A": 2.38, "interface_dipole_eV": -0.35, "alignment": "staggered (type II), with the lower conduction edge in Sr₂Ta₂O₇ and the higher valence edge in Pb₂ZrTiO₆"}, "standard_errors": {}, "definitions": {"valence_offset_eV": "The film's valence edge less the substrate's.", "conduction_offset_eV": "The film's conduction edge less the substrate's.", "work_of_separation_J_per_m2": "The energy to part the interface into two relaxed slabs, with the film still strained.", "shortest_distance_across_A": "The shortest distance between an atom of the substrate and one of the film.", "interface_dipole_eV": "How far joining raises the film's levels against the substrate's, from where a common vacuum level puts them."}, "search": ["the learned potential PET-MAD, with D3's dispersion, relaxed 32 placings, and has a work of separation of 1.00 J/m² for this one, against its own bare slabs", "Sr₂Ta₂O₇ ends, before relaxing and in one cell of its face, in SrO₂, TaO at 1.6 Å", "Pb₂ZrTiO₆ ends, before relaxing and in one cell of its face, in O₂, Pb₂ZrTiO₂ at 1.5 Å, O₄ at 2.9 Å (the cut goes through a plane of O₄, and leaves it partly filled, with O₂)", "Pb₂ZrTiO₆'s indices are on its ordered cell's axes, and its (100) is the (110) face of its parent perovskite"], "other_endings": [], "bonding": "shortest distance across 2.38 Å (O–Sr, the film's atom first); contacts within 1.17 times their covalent radii and 0.7 Å of both atoms' shortest: O–Sr 4.4 per nm² at 2.38–2.39 Å", "structure": {"cell_A": [[0.0, 5.689, 0.0], [-7.91, 0.0, 0.0], [0.0, 0.0, 60.48]], "symbols": "Sr O O Ta O O O Ta Sr O O O O Sr Ta O O O Ta O O Sr Sr O O Ta O O O Ta Sr O O O O Sr Ta O O O Ta O O Sr Sr O O Ta O O O Ta Sr O O O O Sr Ta O O O Ta O O Sr Sr O O Ta O O O Ta Sr O O O O Sr Ta O O O Ta O O Sr O O Pb Pb Zr Ti O O O O O O Pb Pb Zr Ti O O O O O O Pb Pb Zr Ti O O O O O O Pb Pb Zr Ti O O O O O O Pb Pb Zr Ti O O O O O O Pb Pb Zr Ti O O O O O O Pb Pb Zr Ti O O O O", "substrate_atoms": 88, "positions_from_the_learned_potential_A": [[-3.95, 4.26, 7.46], [-1.98, 2.86, 6.96], [-1.98, 5.66, 6.97], [-1.98, 1.42, 8.08], [-3.95, 1.42, 8.44], [-1.98, 2.82, 9.8], [-1.98, 0.03, 9.81], [-1.97, 4.27, 11.03], [-3.95, 1.42, 11.04], [-3.95, 4.27, 11.24], [-1.98, 2.84, 12.52], [-1.98, 0.0, 12.52], [-0.0, 1.42, 13.8], [-0.0, 4.27, 13.98], [-1.98, 1.42, 14.02], [-1.98, 2.89, 15.23], [-1.98, 5.64, 15.23], [-0.0, 4.27, 16.59], [-1.98, 4.27, 16.87], [-1.98, 2.91, 18.14], [-1.98, 5.63, 18.14], [-0.0, 1.42, 18.31], [-1.98, 4.27, 20.33], [-3.95, 2.78, 20.49], [-3.95, 0.06, 20.49], [-3.95, 1.42, 21.76], [-1.98, 1.42, 22.05], [-0.0, 2.8, 23.41], [-0.0, 0.05, 23.41], [-3.95, 4.27, 24.62], [-1.98, 1.42, 24.66], [-1.98, 4.27, 24.83], [-3.95, 2.84, 26.11], [-3.95, 0.0, 26.11], [-1.98, 1.53, 27.41], [-1.99, 4.24, 27.55], [-3.96, 1.42, 27.61], [-4.09, 2.92, 28.78], [-3.81, 5.68, 28.85], [-1.98, 3.92, 30.18], [-3.97, 4.24, 30.47], [-7.66, 2.95, 31.74], [-0.27, 5.67, 31.63], [-2.01, 1.68, 31.54], [-7.91, 4.26, 7.46], [-5.93, 2.86, 6.96], [-5.93, 5.66, 6.97], [-5.93, 1.42, 8.08], [-7.91, 1.42, 8.44], [-5.94, 2.82, 9.8], [-5.93, 0.03, 9.81], [-5.93, 4.27, 11.03], [-7.9, 1.42, 11.04], [-7.91, 4.27, 11.24], [-5.93, 2.84, 12.52], [-5.93, 0.0, 12.52], [-3.95, 1.42, 13.8], [-3.95, 4.27, 13.98], [-5.93, 1.42, 14.02], [-5.93, 2.89, 15.23], [-5.93, 5.64, 15.23], [-3.95, 4.27, 16.59], [-5.93, 4.27, 16.87], [-5.93, 2.91, 18.14], [-5.93, 5.63, 18.14], [-3.95, 1.42, 18.31], [-5.93, 4.27, 20.33], [0.0, 2.78, 20.49], [0.0, 0.06, 20.49], [0.0, 1.42, 21.76], [-5.93, 1.42, 22.05], [-3.95, 2.8, 23.41], [-3.95, 0.05, 23.41], [0.0, 4.27, 24.62], [-5.93, 1.42, 24.66], [-5.93, 4.27, 24.83], [0.0, 2.84, 26.11], [0.0, 0.0, 26.11], [-5.93, 1.32, 27.41], [-5.94, 4.29, 27.55], [-0.0, 1.42, 27.61], [-7.77, 2.86, 28.84], [-0.14, 5.62, 28.79], [-5.94, 4.6, 30.18], [-0.01, 4.27, 30.47], [-4.22, 2.85, 31.62], [-3.71, 5.58, 31.74], [-5.97, 1.15, 31.53], [-5.68, 3.4, 53.52], [-1.79, 5.53, 53.41], [-3.71, 4.35, 52.47], [-7.84, 4.34, 52.51], [-5.75, 1.8, 52.45], [-1.77, 1.28, 52.31], [-7.8, 1.63, 52.61], [-3.66, 1.61, 52.5], [-1.7, 0.35, 50.76], [-1.72, 3.15, 51.27], [-5.74, 2.81, 50.77], [-5.74, 5.66, 51.01], [-7.7, 1.75, 49.43], [-3.95, 1.75, 49.46], [-1.8, 4.41, 49.52], [-5.76, 4.5, 49.59], [-3.82, 4.2, 49.54], [-7.63, 4.2, 49.48], [-5.67, 2.86, 48.14], [-5.66, 5.64, 48.06], [-1.71, 0.01, 47.96], [-1.71, 2.8, 48.04], [-3.94, 4.57, 46.61], [-0.05, 4.58, 46.6], [-5.79, 1.58, 46.6], [-1.83, 1.6, 46.6], [-7.78, 1.34, 46.6], [-3.69, 1.32, 46.59], [-1.71, 0.02, 45.23], [-1.71, 2.8, 45.15], [-5.67, 2.86, 45.05], [-5.67, 5.64, 45.13], [-7.89, 1.73, 43.7], [-4.0, 1.74, 43.69], [-1.84, 4.42, 43.69], [-5.79, 4.45, 43.69], [-3.82, 4.18, 43.69], [-7.64, 4.17, 43.68], [-5.67, 2.86, 42.32], [-5.66, 5.64, 42.24], [-1.71, 0.01, 42.14], [-1.71, 2.8, 42.22], [-3.94, 4.57, 40.78], [-0.05, 4.58, 40.78], [-5.79, 1.58, 40.78], [-1.83, 1.6, 40.78], [-7.78, 1.34, 40.78], [-3.69, 1.32, 40.77], [-1.71, 0.02, 39.41], [-1.71, 2.8, 39.33], [-5.76, 2.76, 39.16], [-5.76, 5.52, 39.46], [-7.82, 1.77, 38.07], [-3.84, 1.85, 37.97], [-1.79, 4.54, 37.75], [-5.76, 4.4, 37.88], [-3.8, 4.26, 38.1], [-7.66, 4.12, 37.88], [-5.46, 3.08, 36.39], [-5.82, 0.17, 36.74], [-1.6, 5.65, 36.07], [-1.99, 2.79, 36.58], [-3.96, 4.68, 34.05], [-0.1, 4.07, 34.06], [-5.8, 1.4, 35.26], [-1.87, 1.67, 35.2], [-7.76, 1.91, 35.01], [-3.7, 1.17, 34.9], [-1.92, 2.73, 33.68], [-5.89, 0.1, 33.68]], "relaxed_positions_A": [[-3.95, 4.26, 7.46], [-1.98, 2.86, 6.96], [-1.98, 5.66, 6.97], [-1.98, 1.42, 8.08], [-3.95, 1.42, 8.44], [-1.98, 2.82, 9.8], [-1.98, 0.03, 9.81], [-1.97, 4.27, 11.03], [-3.95, 1.42, 11.04], [-3.95, 4.27, 11.24], [-1.98, 2.84, 12.52], [-1.98, 0.0, 12.52], [0.0, 1.42, 13.8], [0.0, 4.27, 13.98], [-1.98, 1.42, 14.02], [-1.98, 2.89, 15.23], [-1.98, 5.64, 15.23], [0.0, 4.27, 16.59], [-1.98, 4.27, 16.87], [-1.98, 2.91, 18.14], [-1.98, 5.63, 18.14], [0.0, 1.42, 18.31], [-1.98, 4.27, 20.33], [-3.95, 2.78, 20.49], [-3.95, 0.06, 20.49], [-3.95, 1.42, 21.76], [-1.98, 1.42, 22.05], [0.0, 2.8, 23.41], [0.0, 0.05, 23.41], [-3.95, 4.27, 24.62], [-1.98, 1.42, 24.66], [-1.98, 4.27, 24.83], [-3.95, 2.84, 26.11], [-3.95, 0.0, 26.11], [-1.98, 1.53, 27.41], [-1.99, 4.24, 27.57], [-3.96, 1.42, 27.61], [-4.09, 2.92, 28.79], [-3.82, 5.67, 28.85], [-1.99, 3.91, 30.19], [-3.97, 4.24, 30.48], [-7.66, 2.93, 31.74], [-0.28, 5.65, 31.65], [-2.01, 1.69, 31.57], [-7.91, 4.26, 7.46], [-5.93, 2.86, 6.96], [-5.93, 5.66, 6.97], [-5.93, 1.42, 8.08], [-7.91, 1.42, 8.44], [-5.94, 2.82, 9.8], [-5.93, 0.03, 9.81], [-5.93, 4.27, 11.03], [-7.9, 1.42, 11.04], [-7.91, 4.27, 11.24], [-5.93, 2.84, 12.52], [-5.93, 0.0, 12.52], [-3.95, 1.42, 13.8], [-3.95, 4.27, 13.98], [-5.93, 1.42, 14.02], [-5.93, 2.89, 15.23], [-5.93, 5.64, 15.23], [-3.95, 4.27, 16.59], [-5.93, 4.27, 16.87], [-5.93, 2.91, 18.14], [-5.93, 5.63, 18.14], [-3.95, 1.42, 18.31], [-5.93, 4.27, 20.33], [0.0, 2.78, 20.49], [0.0, 0.06, 20.49], [0.0, 1.42, 21.76], [-5.93, 1.42, 22.05], [-3.95, 2.8, 23.41], [-3.95, 0.05, 23.41], [0.0, 4.27, 24.62], [-5.93, 1.42, 24.66], [-5.93, 4.27, 24.83], [0.0, 2.84, 26.11], [0.0, 0.0, 26.11], [-5.93, 1.32, 27.41], [-5.95, 4.29, 27.57], [-0.01, 1.42, 27.61], [-7.77, 2.86, 28.84], [-0.14, 5.62, 28.8], [-5.94, 4.6, 30.19], [-0.02, 4.26, 30.48], [-4.24, 2.85, 31.64], [-3.71, 5.58, 31.75], [-5.97, 1.13, 31.55], [-5.66, 3.42, 53.5], [-1.78, 5.55, 53.4], [-3.69, 4.36, 52.45], [-7.82, 4.35, 52.49], [-5.73, 1.82, 52.44], [-1.76, 1.29, 52.29], [-7.78, 1.65, 52.59], [-3.65, 1.62, 52.48], [-1.68, 0.36, 50.74], [-1.7, 3.17, 51.25], [-5.73, 2.82, 50.75], [-5.72, 5.68, 50.99], [-7.69, 1.77, 49.41], [-3.94, 1.77, 49.44], [-1.78, 4.42, 49.5], [-5.74, 4.52, 49.57], [-3.8, 4.22, 49.52], [-7.62, 4.22, 49.46], [-5.65, 2.88, 48.12], [-5.65, 5.66, 48.04], [-1.7, 0.03, 47.94], [-1.7, 2.82, 48.02], [-3.93, 4.59, 46.59], [-0.03, 4.6, 46.58], [-5.78, 1.6, 46.58], [-1.82, 1.62, 46.58], [-7.77, 1.35, 46.58], [-3.68, 1.34, 46.57], [-1.7, 0.04, 45.21], [-1.69, 2.82, 45.13], [-5.66, 2.88, 45.03], [-5.66, 5.66, 45.11], [-7.88, 1.75, 43.68], [-3.99, 1.76, 43.67], [-1.83, 4.44, 43.67], [-5.78, 4.46, 43.67], [-3.81, 4.2, 43.67], [-7.63, 4.18, 43.66], [-5.65, 2.88, 42.3], [-5.65, 5.66, 42.22], [-1.7, 0.03, 42.12], [-1.7, 2.82, 42.2], [-3.93, 4.59, 40.77], [-0.03, 4.6, 40.76], [-5.78, 1.6, 40.76], [-1.82, 1.62, 40.76], [-7.77, 1.35, 40.76], [-3.68, 1.34, 40.75], [-1.7, 0.04, 39.39], [-1.69, 2.82, 39.31], [-5.74, 2.76, 39.11], [-5.74, 5.54, 39.43], [-7.79, 1.77, 38.06], [-3.82, 1.85, 37.97], [-1.77, 4.55, 37.73], [-5.74, 4.42, 37.86], [-3.78, 4.27, 38.08], [-7.64, 4.13, 37.86], [-5.44, 3.14, 36.32], [-5.81, 0.22, 36.75], [-1.57, 5.61, 36.01], [-1.96, 2.77, 36.58], [-3.97, 4.66, 34.1], [-0.1, 4.12, 34.12], [-5.77, 1.43, 35.25], [-1.83, 1.67, 35.19], [-7.74, 1.91, 35.01], [-3.68, 1.16, 34.89], [-1.91, 2.76, 33.69], [-5.89, 0.09, 33.7]], "largest_force_eV_per_A": 0.065}, "notes_on_the_results": {"warnings": ["The slab of Pb₂ZrTiO₆ carries a field, by which its levels are put 0.14 eV higher at the interface than in its middle. The values are less sure for that.", "Pb₂ZrTiO₆'s bare levels, and so the dipole, are those of its partly filled plane, and may be far from a real surface's. So may the line-up, where the crystals hardly bond.", "Alone, the slab of Pb₂ZrTiO₆ has rearranged, moving an atom of O by 3.0 Å. Its bare levels are that slab's, and the work is measured against it.", "In the joined cell, through much of the slab of Pb₂ZrTiO₆, some distances between neighbours have changed by about 0.4 Å beyond any strain, so it may no longer have the structure that is named.", "The joined cell is the search's own, and wasn't started again from the lower bare film, so it may not be the lowest. A lower one would have a higher work, and could have another line-up and dipole.", "The comparison with measurements had each search's own bare slabs and joined cell, so it doesn't test a work that is found this way.", "The comparison with measurements had no search of the whole zone, and took every spin–orbit shift from r²SCAN, so it doesn't test how the edges of Pb₂ZrTiO₆ are found here."]}, "run_times": ["structure search with the learned potential PET-MAD and D3 (158 atoms): 431 s on 16 vCPUs (AMD EPYC).", "r²SCAN+rVV10 potentials and edges of a bulk crystal in our DFT code, 2 runs (10 to 22 atoms): 7 s each on 16 vCPUs (AMD EPYC).", "HSE06 band edges of a bulk crystal in our DFT code (22 atoms): 16 s on 60 vCPUs (Intel Xeon).", "HSE06 band edges of a bulk crystal in our DFT code (10 atoms): 39 s on 16 vCPUs (Intel Xeon).", "r²SCAN+rVV10 relaxation of a slab in our DFT code, 3 runs (70 to 158 atoms): 54 to 392 s each on 16 vCPUs (AMD EPYC).", "r²SCAN+rVV10 single point of a slab in our DFT code, 3 runs (70 to 158 atoms): 41 to 527 s each on 16 vCPUs (AMD EPYC, Intel Xeon).", "r²SCAN+rVV10 relaxation of the film that starts from the table's slab in our DFT code (70 atoms): 305 s on 16 vCPUs (Intel Xeon).", "r²SCAN+rVV10 single point of the film that starts from the table's slab in our DFT code (70 atoms): 53 s on 16 vCPUs (Intel Xeon).", "HSE06 band edges of Sr₂Ta₂O₇, at listed points and over the zone, in our DFT code (22 atoms): 18 s on 16 vCPUs (AMD EPYC).", "HSE06 band edges of Pb₂ZrTiO₆, at listed points and over the zone, in our DFT code (10 atoms): 21 s on 16 vCPUs (AMD EPYC).", "HSE06 band edges of Pb₂ZrTiO₆ over the zone, without and with spin–orbit coupling, each started from r²SCAN, in our DFT code (10 atoms): 351 s on 16 vCPUs (Intel Xeon)."]}